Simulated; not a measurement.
{"series": "added HCl, on bare amorphous HfO₂", "what_changes": "the coverage", "about": "These values are gathered from the members' own records, and the series may have further members that aren't given here. A pair of members is compared in the methods that have both. The methods disagree on it if two put it in opposite orders, each by more than any stated margin, and it's otherwise too close to tell if one is within that margin. Signs are counted likewise. A percentage is null where the mean size is within the margin. Agreement between methods doesn't show that they're right.", "quantities": [{"quantity": "the mean energy of HCl(g) → HCl(surface, split or whole), in eV", "methods_and_checks": ["r²SCAN+rVV10, on the lowest structures that a search on learned potentials and DFT's relaxations found. A mean or a change counts from the starting surface. RPBE, rev-vdW-DF2 and HSE06 are single points on the r²SCAN+rVV10 structures and lattice, and of those only rev-vdW-DF2 has dispersion. The cell keeps the untreated lattice, so a modified layer can be strained. Energies have no zero-point, thermal or spin–orbit terms, and none is a barrier. These values haven't been checked against measurements."], "members": [{"member": "0.8 per nm²", "note": "The added atoms lie on the surface, and break none of its back bonds. Still whole: 0 of the 1 HCl.", "r²SCAN+rVV10": -2.74, "RPBE": -1.83, "rev-vdW-DF2": -2.42, "HSE06": -2.46}, {"member": "2.5 per nm²", "note": "Back bonds broken in the cell: 1. Added atoms that lie beneath a neighbour, other than H on N, O or a halogen: 0. Still whole: 0 of the 3 HCl. New bonds among the surface's own atoms: 3 Hf–O. A structure with no broken back bond, and no added atom beneath a neighbour, is within 0.01 eV for each added atom, which is too near to rank.", "r²SCAN+rVV10": -2.1, "RPBE": -1.15, "rev-vdW-DF2": -1.81, "HSE06": -1.76}, {"member": "5.0 per nm²", "note": "Back bonds broken in the cell: 5. Added atoms that lie beneath a neighbour, other than H on N, O or a halogen: 0. Atoms other than H, N, O, S and halogens that lie over 1.2 Å from the starting places that they best match: 1 Hf (up to 5.1 Å). Still whole: 0 of the 6 HCl. New bonds among the surface's own atoms: 4 Hf–O. Formed, and still on the surface: 1 H₂O (1 bonded to an atom of the surface).", "r²SCAN+rVV10": -1.73, "RPBE": -0.94, "rev-vdW-DF2": -1.51, "HSE06": -1.41}, {"member": "7.5 per nm²", "note": "Back bonds broken in the cell: 8. Added atoms that lie beneath a neighbour, other than H on N, O or a halogen: 1. Atoms other than H, N, O, S and halogens that lie over 1.2 Å from the starting places that they best match: 1 Hf (up to 5.2 Å; 1 lifted by over 1.5 Å, and at most 2.9). Still whole: 0 of the 9 HCl. New bonds among the surface's own atoms: 4 Hf–O. Formed, and still on the surface: 2 H₂O (2 bonded to an atom of the surface).", "r²SCAN+rVV10": -1.48, "RPBE": -0.74, "rev-vdW-DF2": -1.27, "HSE06": -1.19}, {"member": "10.0 per nm²", "note": "Back bonds broken in the cell: 9. Added atoms that lie beneath a neighbour, other than H on N, O or a halogen: 2. Atoms other than H, N, O, S and halogens that lie over 1.2 Å from the starting places that they best match: 1 Hf (up to 7.2 Å; 1 lifted by over 1.5 Å, and at most 3.9). Still whole: 1 of the 12 HCl. New bonds among the surface's own atoms: 3 Hf–O. Formed, and still on the surface: 4 H₂O (4 bonded to an atom of the surface).", "r²SCAN+rVV10": -1.25, "RPBE": -0.58, "rev-vdW-DF2": -1.08, "HSE06": -0.97}, {"member": "15.1 per nm²", "note": "Back bonds broken in the cell: 15. Added atoms that lie beneath a neighbour, other than H on N, O or a halogen: 7. Atoms other than H, N, O, S and halogens that lie over 1.2 Å from the starting places that they best match: 3 Hf (up to 5.3 Å; 3 lifted by over 1.5 Å, and at most 5.0). Still whole: 1 of the 18 HCl. New bonds among the surface's own atoms: 1 Hf–O. Formed, and still on the surface: 3 H₂O (3 bonded to an atom of the surface) and 1 H₃O⁺.", "r²SCAN+rVV10": -1.02, "RPBE": -0.52, "rev-vdW-DF2": -0.9, "HSE06": -0.81}], "agreement": {"margin": 0.03, "all methods": {"on_each_member's_sign": {"agree": 6, "disagree": 0}, "on_each_pair's_order": {"agree": 15, "disagree": 0}}, "RPBE against r²SCAN+rVV10": {"on_each_member's_sign": {"agree": 6, "disagree": 0}, "on_each_pair's_order": {"agree": 15, "disagree": 0}, "mean_difference": 0.76, "mean_absolute_difference_as_percent_of_the_mean_size": 44.2, "mean_absolute_difference_in_changes_between_members_as_percent_of_their_mean_size": 26.5}, "rev-vdW-DF2 against r²SCAN+rVV10": {"on_each_member's_sign": {"agree": 6, "disagree": 0}, "on_each_pair's_order": {"agree": 15, "disagree": 0}, "mean_difference": 0.222, "mean_absolute_difference_as_percent_of_the_mean_size": 12.9, "mean_absolute_difference_in_changes_between_members_as_percent_of_their_mean_size": 12.0}, "HSE06 against r²SCAN+rVV10": {"on_each_member's_sign": {"agree": 6, "disagree": 0}, "on_each_pair's_order": {"agree": 15, "disagree": 0}, "mean_difference": 0.287, "mean_absolute_difference_as_percent_of_the_mean_size": 16.7, "mean_absolute_difference_in_changes_between_members_as_percent_of_their_mean_size": 6.8}}}, {"quantity": "the rise of the vacuum level over the slab's inside, in eV", "methods_and_checks": [{"for": ["0.8 per nm²"], "about": "r²SCAN+rVV10, on the lowest structures that a search on learned potentials and DFT's relaxations found. A mean or a change counts from the starting surface. RPBE, rev-vdW-DF2 and HSE06 are single points on the r²SCAN+rVV10 structures and lattice, and of those only rev-vdW-DF2 has dispersion. The cell keeps the untreated lattice, so a modified layer can be strained. Energies have no zero-point, thermal or spin–orbit terms, and none is a barrier. These values haven't been checked against measurements."}, {"for": ["2.5 per nm²", "5.0 per nm²", "7.5 per nm²", "10.0 per nm²", "15.1 per nm²"], "about": "r²SCAN+rVV10, on the lowest structures that a search on learned potentials and DFT's relaxations found. A mean or a change counts from the starting surface. RPBE, rev-vdW-DF2 and HSE06 are single points on the r²SCAN+rVV10 structures and lattice, and of those only rev-vdW-DF2 has dispersion. The cell keeps the untreated lattice, so a modified layer can be strained. Energies have no zero-point, thermal or spin–orbit terms, and none is a barrier. These values haven't been checked against measurements. A rebuilt layer's shift of levels depends on the structure that its search ended in, which all the methods share. In 76 such layers a second search moved it by a mean 22% (0.24 eV) in r²SCAN+rVV10, and by up to 2 eV, with a change of sign. It moved 78 plain overlayers' shifts by a mean 4%, and seven of those by 0.05 to 0.5 eV."}], "members": [{"member": "0.8 per nm²", "r²SCAN+rVV10": 0.08, "RPBE": 0.09, "rev-vdW-DF2": 0.06, "HSE06": 0.09}, {"member": "2.5 per nm²", "r²SCAN+rVV10": -0.04, "RPBE": 0.02, "rev-vdW-DF2": -0.05, "HSE06": -0.05}, {"member": "5.0 per nm²", "r²SCAN+rVV10": 0.32, "RPBE": 0.38, "rev-vdW-DF2": 0.28, "HSE06": 0.31}, {"member": "7.5 per nm²", "r²SCAN+rVV10": 0.62, "RPBE": 0.69, "rev-vdW-DF2": 0.55, "HSE06": 0.64}, {"member": "10.0 per nm²", "r²SCAN+rVV10": 1.01, "RPBE": 1.08, "rev-vdW-DF2": 0.92, "HSE06": 1.06}, {"member": "15.1 per nm²", "r²SCAN+rVV10": 1.09, "RPBE": 1.13, "rev-vdW-DF2": 0.98, "HSE06": 1.15}], "agreement": {"margin": 0.03, "all methods": {"on_each_member's_sign": {"agree": 5, "disagree": 0, "too_close_to_tell": 1}, "on_each_pair's_order": {"agree": 15, "disagree": 0}}, "RPBE against r²SCAN+rVV10": {"on_each_member's_sign": {"agree": 5, "disagree": 0, "too_close_to_tell": 1}, "on_each_pair's_order": {"agree": 15, "disagree": 0}, "mean_difference": 0.0517, "mean_absolute_difference_as_percent_of_the_mean_size": 9.8, "mean_absolute_difference_in_changes_between_members_as_percent_of_their_mean_size": 4.5}, "rev-vdW-DF2 against r²SCAN+rVV10": {"on_each_member's_sign": {"agree": 6, "disagree": 0}, "on_each_pair's_order": {"agree": 15, "disagree": 0}, "mean_difference": -0.0567, "mean_absolute_difference_as_percent_of_the_mean_size": 10.8, "mean_absolute_difference_in_changes_between_members_as_percent_of_their_mean_size": 8.5}, "HSE06 against r²SCAN+rVV10": {"on_each_member's_sign": {"agree": 6, "disagree": 0}, "on_each_pair's_order": {"agree": 15, "disagree": 0}, "mean_difference": 0.02, "mean_absolute_difference_as_percent_of_the_mean_size": 5.1, "mean_absolute_difference_in_changes_between_members_as_percent_of_their_mean_size": 6.2}}}, {"quantity": "the energy to take off H₂O(g), in eV", "methods_and_checks": ["r²SCAN+rVV10. Each value is one local removal from the lowest structure that a search found, with ligands from within 5 Å. What stays behind was only relaxed, so a value is an upper bound, and can jump by several eV between members with the atom that was within reach and how well its hole heals. All the methods share those structures, so their agreement doesn't make such a jump a trend in etching. None has been checked against a measurement. RPBE, rev-vdW-DF2 and HSE06 are single points on the r²SCAN+rVV10 structures and lattice, and of those only rev-vdW-DF2 has dispersion. The cell keeps the untreated lattice, so a modified layer can be strained. Energies have no zero-point, thermal or spin–orbit terms, and none is a barrier."], "members": [{"member": "2.5 per nm²", "note": "Bonds cut: 2 Hf–O and 1 O–H. It had 1 of its 2 ligands, and took 1 from other atoms.", "r²SCAN+rVV10": 1.5, "RPBE": 0.67, "rev-vdW-DF2": 1.29, "HSE06": 1.17}, {"member": "5.0 per nm²", "note": "Bonds cut: 1 Hf–O. It had 2 of its 2 ligands already.", "r²SCAN+rVV10": 1.7, "RPBE": 0.93, "rev-vdW-DF2": 1.51, "HSE06": 1.38}, {"member": "7.5 per nm²", "note": "Bonds cut: 1 Hf–O. It had 2 of its 2 ligands already.", "r²SCAN+rVV10": 0.98, "RPBE": 0.24, "rev-vdW-DF2": 0.81, "HSE06": 0.66}, {"member": "10.0 per nm²", "note": "Bonds cut: 1 Hf–O. It had 2 of its 2 ligands already.", "r²SCAN+rVV10": 1.12, "RPBE": 0.64, "rev-vdW-DF2": 0.99, "HSE06": 0.93}, {"member": "15.1 per nm²", "note": "Bonds cut: 1 Hf–O. It had 2 of its 2 ligands already.", "r²SCAN+rVV10": 1.5, "RPBE": 0.82, "rev-vdW-DF2": 1.34, "HSE06": 1.24}], "agreement": {"margin": 0.03, "all methods": {"on_each_member's_sign": {"agree": 5, "disagree": 0}, "on_each_pair's_order": {"agree": 8, "disagree": 0, "too_close_to_tell": 2}}, "RPBE against r²SCAN+rVV10": {"on_each_member's_sign": {"agree": 5, "disagree": 0}, "on_each_pair's_order": {"agree": 8, "disagree": 0, "too_close_to_tell": 2}, "mean_difference": -0.7, "mean_absolute_difference_as_percent_of_the_mean_size": 51.5, "mean_absolute_difference_in_changes_between_members_as_percent_of_their_mean_size": 43.4}, "rev-vdW-DF2 against r²SCAN+rVV10": {"on_each_member's_sign": {"agree": 5, "disagree": 0}, "on_each_pair's_order": {"agree": 9, "disagree": 0, "too_close_to_tell": 1}, "mean_difference": -0.172, "mean_absolute_difference_as_percent_of_the_mean_size": 12.6, "mean_absolute_difference_in_changes_between_members_as_percent_of_their_mean_size": 10.4}, "HSE06 against r²SCAN+rVV10": {"on_each_member's_sign": {"agree": 5, "disagree": 0}, "on_each_pair's_order": {"agree": 9, "disagree": 0, "too_close_to_tell": 1}, "mean_difference": -0.284, "mean_absolute_difference_as_percent_of_the_mean_size": 20.9, "mean_absolute_difference_in_changes_between_members_as_percent_of_their_mean_size": 18.7}}}, {"quantity": "the energy to take off HfCl₄(g), in eV", "methods_and_checks": ["r²SCAN+rVV10. Each value is one local removal from the lowest structure that a search found, with ligands from within 5 Å. What stays behind was only relaxed, so a value is an upper bound, and can jump by several eV between members with the atom that was within reach and how well its hole heals. All the methods share those structures, so their agreement doesn't make such a jump a trend in etching. None has been checked against a measurement. RPBE, rev-vdW-DF2 and HSE06 are single points on the r²SCAN+rVV10 structures and lattice, and of those only rev-vdW-DF2 has dispersion. The cell keeps the untreated lattice, so a modified layer can be strained. Energies have no zero-point, thermal or spin–orbit terms, and none is a barrier."], "members": [{"member": "5.0 per nm²", "note": "Bonds cut: 3 Hf–O and 3 Hf–Cl. It had 3 of its 4 ligands, and took 1 from other atoms.", "r²SCAN+rVV10": 4.88, "RPBE": 1.55, "rev-vdW-DF2": 4.11, "HSE06": 3.24}, {"member": "7.5 per nm²", "note": "Bonds cut: 2 Hf–O and 1 Hf–Cl. It had 4 of its 4 ligands already. With the rest in its lowest known form it would be 2.22 eV in r²SCAN+rVV10.", "r²SCAN+rVV10": 2.93, "RPBE": 0.7, "rev-vdW-DF2": 2.49, "HSE06": 1.82}, {"member": "10.0 per nm²", "note": "Bonds cut: 2 Hf–Cl. It had 4 of its 4 ligands already.", "r²SCAN+rVV10": 1.8, "RPBE": 0.42, "rev-vdW-DF2": 1.58, "HSE06": 1.02}, {"member": "15.1 per nm²", "note": "Bonds cut: 2 Hf–Cl. It had 4 of its 4 ligands already.", "r²SCAN+rVV10": 1.64, "RPBE": -0.31, "rev-vdW-DF2": 1.33, "HSE06": 0.6}], "agreement": {"margin": 0.03, "all methods": {"on_each_member's_sign": {"agree": 3, "disagree": 1}, "on_each_pair's_order": {"agree": 6, "disagree": 0}}, "RPBE against r²SCAN+rVV10": {"on_each_member's_sign": {"agree": 3, "disagree": 1}, "on_each_pair's_order": {"agree": 6, "disagree": 0}, "mean_difference": -2.22, "mean_absolute_difference_as_percent_of_the_mean_size": 79.0, "mean_absolute_difference_in_changes_between_members_as_percent_of_their_mean_size": 56.5}, "rev-vdW-DF2 against r²SCAN+rVV10": {"on_each_member's_sign": {"agree": 4, "disagree": 0}, "on_each_pair's_order": {"agree": 6, "disagree": 0}, "mean_difference": -0.435, "mean_absolute_difference_as_percent_of_the_mean_size": 15.5, "mean_absolute_difference_in_changes_between_members_as_percent_of_their_mean_size": 16.4}, "HSE06 against r²SCAN+rVV10": {"on_each_member's_sign": {"agree": 4, "disagree": 0}, "on_each_pair's_order": {"agree": 6, "disagree": 0}, "mean_difference": -1.14, "mean_absolute_difference_as_percent_of_the_mean_size": 40.6, "mean_absolute_difference_in_changes_between_members_as_percent_of_their_mean_size": 24.4}}}]}